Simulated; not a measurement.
{"formula": "GaPSe4", "space_group": "P2_1/c", "property": "Bader charges", "method": {"name": "r²SCAN+rVV10, with Bader's analysis of the density", "program": "our DFT code", "known_error": "In our tests on over 100 crystals, our DFT code's and VASP's mean charges of an element differed by 0.01 e in the median, and by about 0.3 e at most, in perchlorates, where our DFT code's match a calculation with all the electrons."}, "notes": ["A Bader charge is not an oxidation state: in a salt it's usually smaller, and in an alloy it also counts how the atoms share the space.", "Our own script averages the atoms' charges, and gives any maximum of the density on a bond between two like atoms of a non-metal or metalloid to those atoms.", "The remaining notes are on the crystal's structure and ground state.", "The gap in r²SCAN+rVV10 is typically 20 to 30% too narrow, by our tests."], "structure": {"cell": {"a": 8.128, "b": 8.202, "c": 12.417, "beta": 129.97}, "sites": [["Ga", "4e", 0.1252, 0.0335, 0.3793], ["P", "4e", 0.1438, 0.2438, 0.644], ["Se", "4e", 0.2126, 0.7317, 0.9899], ["Se", "4e", 0.2516, 0.2232, 0.0197], ["Se", "4e", 0.2572, 0.0184, 0.7731], ["Se", "4e", 0.2896, 0.0307, 0.2727]], "relaxed_in": "r²SCAN+rVV10", "starting_structure": "a guess, made by putting other elements into another crystal's structure, and relaxing or resizing it with learned potentials"}, "values": {"mean_charges_e": {"Ga": 1.07, "P": 0.5, "Se": -0.39}, "mean_basin_volumes_Å3": {"Ga": 14.2, "P": 15.1, "Se": 32.3}}, "ground_state": {"method": "r²SCAN+rVV10", "program": "our DFT code", "energy_above_hull_meV_per_atom": 0, "magnetic_order": "none"}, "run_times": {"this_property": ["Our DFT code, r²SCAN+rVV10 single point with Bader charges (24 atoms, 72 k-points): 34 s on 16 vCPUs (AMD EPYC)."]}}